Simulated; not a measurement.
{"property": "segregation of a dopant, solute or vacancy to a planar fault", "host": "Al3Sc", "host_structure": "L1₂", "fault": "coherent twin boundary on (1 1 1)", "guest": "Ta on a site of Sc", "series": ["Guests on sites of Sc at the coherent twin boundary on (1 1 1) in L1₂ Al3Sc"], "definition": "A segregation energy is that of the cell with the guest at a site, less that with it at the reference, 7.1 Å from the fault's middle. A negative one means that the fault binds the guest. The crystal is mirrored across the boundary.", "method": "r²SCAN in VASP 6.6.1, with plane waves and PAW, in a fixed periodic cell of 168 sites, in which the faults lie 16 Å apart and the guest 10.0 Å from its images. The learned potential PET-MAD, which knows no charge, relaxed 12 starts, with the guest or its neighbours pushed off each site. r²SCAN relaxed every atom, from each ideal site, with no shake to break a start's symmetry. It took the PAW files Sc_sv, Al and Ta_sv_GW, and our own optimiser moved the atoms. Any Bader charges are critic2's, on VASP's grid, and any moments are within the PAW spheres. The plane waves had a cutoff of 360 eV, with Gaussian smearing of 0.2 eV, and energies are taken to zero width. It was relaxed on 3×3×1 k-points, and its energy is on 7×7×2. Each final structure was run with and without spin, on the coarser mesh, and the lower state kept. PBEsol and RPBE repeated the main sites as single points on r²SCAN's structures, at 360 and 360 eV. The structures were scaled by 0.997 for PBEsol and 1.012 for RPBE, which brings the pure host to that functional's own volume. There is no spin–orbit coupling, and no vibration or temperature. Neighbours are listed out to 3.52 Å, or to 1.22 times the nearest one's distance if that is more. The clean fault's and the perfect crystal's values are from smaller cells, with their own meshes and cutoffs.", "known_errors": "These segregation energies haven't been checked against measurements. Wider or longer cells, or denser k-meshes, moved the energies of ten substitutional solutes in nonmagnetic elemental metals by 0.005 eV (5%) on average, and at most by 0.02. Larger cells weren't tried in compounds. A search with three times the starts and no symmetry changed one of 13 cases drawn at random, none of them an interstitial, by over 0.01 eV. That was Ni in TiN, by 0.06, which can leave its site in several directions. A metal's expansion is an estimate, corrected by the finer mesh's stress and a guessed stiffness, and can differ by 0.05 Å from its relaxed structure's. Any checks and tests that are quoted were made in another program, our DFT code, on like cells. On six nonmagnetic solutes in metals, the two programs' segregation energies differed on average by 0.005 eV (6%) in r²SCAN, and 0.006 (9%) in PBEsol and RPBE.", "doubts": ["Some of these results are doubtful; see the notes after them."], "segregation_energy_on_the_site_nearest_the_fault's_middle_eV": {"r2SCAN": 0.1, "PBEsol": 0.085, "RPBE": 0.077}, "agreement": "The methods agree on the sign. They span 0.023, or 26% of their mean size.", "lowest_site_near_the_fault": {"height_ang": -2.33, "segregation_energy_eV": {"r2SCAN": 0.015, "PBEsol": 0.004, "RPBE": 0.008}}, "sites": [{"height_ang": 0.0, "segregation_energy_eV": {"r2SCAN": 0.1, "PBEsol": 0.085, "RPBE": 0.077}, "r2SCAN": {"without_the_guest": {"neighbours_ang": "6 Al at 2.877, 6 Al at 2.891"}, "neighbours_ang": "6 Al at 2.846, 6 Al at 2.864", "move_off_the_site_ang": 0.0, "bader_charge_e": -0.6, "segregation_on_the_coarser_mesh_eV": 0.097}}, {"height_ang": -2.33, "segregation_energy_eV": {"r2SCAN": 0.015, "PBEsol": 0.004, "RPBE": 0.008}, "r2SCAN": {"without_the_guest": {"neighbours_ang": "6 Al at 2.889, 3 Al at 2.898, 3 Al at 2.913"}, "neighbours_ang": "3 Al at 2.820, 6 Al at 2.859, 3 Al at 2.898", "move_off_the_site_ang": 0.07, "bader_charge_e": -0.8, "segregation_on_the_coarser_mesh_eV": 0.038}}, {"height_ang": -4.69, "segregation_energy_eV": {"r2SCAN": 0.045}, "r2SCAN": {"without_the_guest": {"neighbours_ang": "3 Al at 2.878, 6 Al at 2.889, 3 Al at 2.896"}, "neighbours_ang": "3 Al at 2.841, 9 Al at 2.865", "move_off_the_site_ang": 0.01, "bader_charge_e": -0.7, "segregation_on_the_coarser_mesh_eV": 0.045}}, {"height_ang": -7.06, "role": "the reference", "stands_at_eV": 0.0, "r2SCAN": {"without_the_guest": {"neighbours_ang": "9 Al at 2.888, 3 Al at 2.892"}, "neighbours_ang": "6 Al at 2.854, 6 Al at 2.864", "move_off_the_site_ang": 0.0, "bader_charge_e": -0.7}}], "change_in_the_fault's_energy_for_each_percent_of_those_sites_mJ_per_m2": {"about": "It's an estimate for dilute guests spread at random, with no segregation. One part sums the energies on the 3 atomic planes of Sc nearest the fault, and is uncertain by about 0.7, from the reference alone. The other is from the fault's own stress, as each per cent changes the lattice by −0.038%, taken as alike along all axes.", "r2SCAN": 1.4, "its_parts": {"from_the_sites": 0.7, "from_the_lattice": 0.7}}, "relaxation_volume_at_the_reference_from_the_cell's_pressure_r2SCAN_ang3": -7.8, "clean_fault_r2SCAN": {"energy_mJ_per_m2": 70.6, "expansion_along_the_normal_ang": -0.05, "volume_for_each_site_ang3": 17.01}, "perfect_crystal_r2SCAN": {"space_group": "Pm-3m (221)", "unstrained_cell_to_which_the_indices_refer": {"a_ang": 4.086, "b_ang": 4.086, "c_ang": 4.086, "alpha": 90.0, "beta": 90.0, "gamma": 90.0}, "bulk_modulus_at_fixed_shape_and_sites_GPa": 94}, "structures_r2SCAN": {"about": "The atoms are those nearest the guest, in Å from it, with z along the fault's normal.", "cell_ang": [[8.668, -5.004, 0.0], [0.0, 10.009, 0.0], [0.0, 0.0, 32.944]], "at_a_height_of_0.0_ang": ["Ta 0.000 0.000 0.000", "Al -1.431 -0.826 -2.317", "Al 0.000 1.653 -2.317", "Al 1.431 -0.826 -2.317", "Al 1.431 -0.826 2.317", "Al 0.000 1.653 2.317", "Al -1.431 -0.826 2.317", "Al 1.365 2.518 0.000", "Al 2.863 -0.076 0.000", "Al -1.498 -2.441 0.000", "Al 1.498 -2.441 0.000", "Al -2.863 -0.076 0.000", "Al -1.365 2.518 0.000", "Sc 2.898 1.673 -2.320", "Sc 2.898 1.673 2.320", "Sc 0.000 -3.347 -2.320", "Sc 0.000 -3.347 2.320", "Sc -2.898 1.673 -2.320", "Sc -2.898 1.673 2.320", "Al -4.246 -2.452 0.000", "Al 0.000 4.903 0.000", "Al 4.246 -2.452 0.000", "Al 1.439 0.831 -4.680", "Al 0.000 -1.662 -4.680", "Al -1.439 0.831 -4.680", "Al -1.439 0.831 4.680", "Al 0.000 -1.662 4.680", "Al 1.439 0.831 4.680", "Al 4.326 -0.834 -2.332", "Al -2.886 -3.330 -2.332"], "at_the_reference": ["Ta 0.000 0.000 0.000", "Al 1.431 0.826 2.327", "Al 0.000 -1.652 2.327", "Al -1.431 0.826 2.327", "Al -1.434 -0.828 -2.325", "Al 0.000 1.656 -2.325", "Al 1.434 -0.828 -2.325", "Al 2.864 -0.002 0.002", "Al 1.431 2.481 0.002", "Al 1.433 -2.480 0.002", "Al -1.433 -2.480 0.002", "Al -1.431 2.481 0.002", "Al -2.864 -0.002 0.002", "Sc 2.894 1.671 -2.348", "Sc 0.000 -3.342 -2.348", "Sc -2.894 1.671 -2.348", "Sc -2.895 -1.672 2.363", "Sc 2.895 -1.672 2.363", "Sc 0.000 3.343 2.363", "Al -1.438 -0.830 4.696", "Al 0.000 1.660 4.696", "Al 1.438 -0.830 4.696", "Al 1.440 0.832 -4.700", "Al 0.000 -1.663 -4.700", "Al -1.440 0.832 -4.700", "Al 4.325 -0.839 -2.342", "Al -2.889 -3.326 -2.342", "Al -1.435 4.165 -2.342", "Al 1.435 4.165 -2.342", "Al 2.889 -3.326 -2.342"]}, "notes_on_the_results": {"doubts": ["The two farthest sites differ by 0.045 eV, or 45% of the largest energy near the fault, so the reference is that uncertain."]}, "run_times": ["r²SCAN relaxation of the perfect crystal, in VASP (4 atoms): 449 s on 16 vCPUs (AMD EPYC).", "a search of a boundary's structures on the learned potential PET-MAD (56 atoms): 53 s on 16 vCPUs (AMD EPYC).", "r²SCAN relaxation of a fault, with single points of it and of the perfect crystal, in VASP (56 atoms): 11,438 s on 32 vCPUs (AMD EPYC).", "a search of a guest's sites and forms on the learned potential PET-MAD (168 atoms): 54 s on 16 vCPUs (AMD EPYC).", "r²SCAN runs of the wide cell without a guest, in VASP, 2 runs (168 atoms): 5,041 to 6,261 s each on 32 vCPUs (AMD EPYC).", "r²SCAN relaxation and single point of a guest at one site, in VASP, 4 runs (168 atoms): 5,174 to 9,939 s each on 32 vCPUs (AMD EPYC).", "PBEsol search for the perfect crystal's volume, in VASP (4 atoms): 79 s on 16 vCPUs (AMD EPYC).", "PBEsol single points on r²SCAN's structures, in VASP, 3 runs (168 atoms): 2,891 to 4,710 s each on 32 vCPUs (AMD EPYC).", "RPBE search for the perfect crystal's volume, in VASP (4 atoms): 104 s on 16 vCPUs (AMD EPYC).", "RPBE single points on r²SCAN's structures, in VASP, 3 runs (168 atoms): 1,794 to 4,944 s each on 32 vCPUs (AMD EPYC, Intel Xeon)."]}